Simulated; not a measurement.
{"reaction": "Ni(CH2CHCH2)Cp + CH3CH2OH → Ni(CH3CH2O)Cp + CH3CHCH2", "what": "Protolysis in the gas: the CH3CH2O of CH3CH2OH takes the place of CH2CHCH2 on Ni, and that leaves with its H.", "abbreviations": {"Cp": "cyclopentadienyl, C5H5", "CH2CHCH2": "allyl"}, "about": "One reaction of two uncharged molecules in the gas. The first is a precursor for atomic layer or chemical vapour deposition, a fragment of one or the product of its earlier exchanges, and the other a co-reactant, etchant, by-product or radical that it may meet. Such reactions run where doses overlap, and are only analogues of those on a surface. The reaction was listed by rule, so the same pair may react faster in another way, and its molecules may never have been made. Each is taken as a monomer, though some, such as BH3 and many of Al's, dimerise. Formulas show which atoms are joined, and no multiple bonds.", "method": {"program": "PySCF 2.15.1, in Gaussian basis sets with density fitting. Elements beyond Kr have scalar-relativistic core potentials, and lighter ones no relativity.", "search": "The learned potential OrbMol-v2 searched each molecule's shapes, conformers and spins. It sought the path from random guesses with the bonds half made, and by drawing the free molecules together, and followed each saddle down on both sides. Isomers of one complex are taken to interconvert freely.", "structures": "The lowest few forms of each molecule and the lowest path's saddles were relaxed in ωB97X-D3(BJ), in def2-TZVP with def2-SVP on C and H. So were that path's intermediates, and the reactants' complex and the deepest one where the potential binds them by over 34 kJ/mol, in one whole spin. That functional also gave the harmonic vibrations (by finite differences), the dipoles, the Mayer bond orders and the Hirshfeld charges, whose free atoms are spherical, spin-restricted Hartree–Fock ones.", "energies": "Single points on those structures in def2-TZVPD, with no counterpoise correction. ωB97M-V is the main method, and each molecule has the spin that is lowest in it. Open shells are unrestricted, and so is a singlet saddle, pair's complex or molecule with a partly filled d shell, where ωB97X-D3(BJ) finds that lower. Those states were tested for stability only in that functional, from which the others start. The d⁰ molecules of Cr, Ru and Os were tested too, unless a doubt says otherwise, but are taken as open shells only where all four functionals prefer that by 8 kJ/mol or more, since exact exchange favours it. Other singlet molecules are restricted and untested. r²SCAN has no exact exchange, and usually puts barriers too low. Spin–orbit coupling is left out, but for the levels of free O, OH and halogen atoms, which are from separate first-order PBE0 runs in our DFT code.", "thermal_terms": "Ideal gases at 1 bar, of rigid rotors with unscaled harmonic vibrations, each in one conformer. The entropy of modes under about 100 cm⁻¹ is damped by Grimme's formula. All the methods share these terms.", "rates": "Transition-state theory from the free reactants over each saddle, with Eckart's tunnelling. That is in series with their meeting, as hard spheres 5 Å across, and with the products' parting, by detailed balance with such a meeting (or for a single product, with its falling apart at kT/h). They're forward rates, in the limit of high pressure, with any complex in a steady state. An error of 10 kJ/mol changes one eightfold at 300 °C. The shared entropies' error can be tenfold too, and isn't in the spread."}, "known_errors": ["Against measurements on small molecules, ωB97M-V missed three of our five marks. Its reaction enthalpies are off by 7 kJ/mol on average (8%) in 27 cases with no transition metal, which passed, and by 20 (24%) in 14 with one, which missed. Its 16 rates of abstraction are off threefold on average, which passed. Its 12 other rates are off twentyfold, and their changes between like cases by 106%, which missed. The worst are its only two of transition metals: Ti(NMe2)4 with NH3 is ten million times too slow, for no known reason, and Fe(CO)4 with H2, which changes spin, 20,000 times too fast. Its 20 activation energies are off by 7 kJ/mol (42%), which missed. In that order CCSD(T), which lacks that Ti case, is off by 6%, 16%, elevenfold, eightfold and 21%. Four more cases have no calculated rate. Nearly all the rates are of silanes and germanes, and none is of Mo, W, Ru, Rh or Ir, nor of an exchange between centres, a silylation, an addition to an oxo or a transfer of O.", "In 47 random cases with a rate, most of them small, a separate search from other random starts gave one over ten times higher in 1 (2%), by 300,000 times, and over ten times lower in 2.", "DFT refines only the potential's lowest saddle for a stage, unless that fails. "], "molecules": {"Ni(CH2CHCH2)Cp": {"spin": "singlet", "reacting_bonds": ["Ni–C 1.94 Å, order 0.55; summed over that group's 3 donor atoms, 1.96"], "charges_e": ["Ni +0.10"], "dipole_D": 0.98, "symmetry_number": 1}, "CH3CH2OH": {"spin": "singlet", "reacting_bonds": ["H–O 0.96 Å, order 0.98"], "dipole_D": 1.66, "symmetry_number": 1}, "Ni(CH3CH2O)Cp": {"spin": "triplet", "reacting_bonds": ["Ni–O 1.74 Å, order 0.98"], "charges_e": ["Ni +0.30"], "dipole_D": 1.29, "symmetry_number": 1}, "CH3CHCH2": {"spin": "singlet", "reacting_bonds": ["H–C 1.10 Å, order 0.96"], "dipole_D": 0.39, "symmetry_number": 1}}, "reaction_enthalpy_at_298_K_kJ_mol": {"ωB97M-V": 9.6, "PW6B95-D3(BJ)": 7.1, "PBE0-D3(BJ)": 10.7, "r²SCAN-D4": 41.6, "range": "34.5 kJ/mol, 200% of their mean size", "signs": "agree"}, "of_which_zero_point_kJ_mol": -3.6, "ωB97M-V_reaction_free_energy_at_1_bar_kJ_mol": {"100 °C": -5.9, "200 °C": -9.3, "300 °C": -12.5, "400 °C": -15.5}, "paths": [{"whole_spin": "singlet", "tries": 184, "path": "The lowest found. A lower one may exist.", "stages": [{"saddle_between": "the reactants' complex and the products' complex, by descents on the potential, whose saddle is like this one", "imaginary_mode_cm-1": "1435i", "enthalpy_over_the_free_reactants_at_298_K_kJ_mol": {"ωB97M-V": 69.3, "PW6B95-D3(BJ)": 69.8, "PBE0-D3(BJ)": 58.8, "r²SCAN-D4": 55.7, "range": "14.1 kJ/mol, 22% of their mean size", "signs": "agree"}, "of_which_zero_point_kJ_mol": -8.9, "entropy_at_298_K_J_mol_K": -172.8, "parting": ["Ni–C 2.06 Å, order 0.63; summed over that group's 3 donor atoms, 0.96", "H–O 1.25 Å, order 0.37"], "forming": ["Ni–O 1.89 Å, order 0.58", "H–C 1.36 Å, order 0.56"], "charge_on_the_first_reactants_atoms_e": 0.04, "spin_on_them": -0.02, "structure_Å": "Ni 0.00 0.00 0.00; C -3.06 -0.94 0.27; H -3.27 -1.34 1.27; H -3.82 -1.16 -0.48; C -2.45 0.34 0.22; H -2.63 0.96 -0.67; C -1.50 0.82 1.14; H -1.45 0.34 2.12; H -1.28 1.89 1.14; C 1.82 -0.30 -1.04; H 2.24 -1.29 -1.19; C 0.95 0.37 -1.96; H 0.58 -0.03 -2.90; C 0.58 1.59 -1.37; H -0.11 2.33 -1.77; C 1.26 1.70 -0.10; H 1.19 2.54 0.59; C 2.09 0.56 0.07; H 2.74 0.35 0.91; C 1.15 -2.90 1.29; H 1.35 -3.58 2.14; H 1.74 -1.98 1.45; H 1.51 -3.38 0.37; C -0.33 -2.59 1.20; H -0.90 -3.54 1.10; H -0.67 -2.11 2.13; O -0.64 -1.78 0.08; H -1.87 -1.56 0.05"}], "lowest_complexes_found": [{"what": "the products' complex", "enthalpy_over_the_free_reactants_at_298_K_kJ_mol": {"ωB97M-V": -3.8, "PW6B95-D3(BJ)": -0.7, "PBE0-D3(BJ)": -0.4, "r²SCAN-D4": -13.0, "range": "12.6 kJ/mol, of values near zero", "signs": "too near zero to tell"}, "entropy_at_298_K_J_mol_K": -171.5, "parting": ["Ni–C 2.03 Å, order 0.60; summed over that group's 3 donor atoms, 1.20", "H–O 4.16 Å, order 0.00"], "forming": ["Ni–O 1.83 Å, order 0.79", "H–C 1.10 Å, order 0.96"], "charge_on_the_first_reactants_atoms_e": 0.25}]}, {"whole_spin": "triplet", "tries": 208, "path": "The lowest found. A lower one may exist.", "stages": [{"saddle_between": "the reactants' complex and the products' complex, by descents on the potential, whose saddle is like this one", "imaginary_mode_cm-1": "1362i", "enthalpy_over_the_free_reactants_at_298_K_kJ_mol": {"ωB97M-V": 56.6, "PW6B95-D3(BJ)": 58.2, "PBE0-D3(BJ)": 44.2, "r²SCAN-D4": 69.9, "range": "25.7 kJ/mol, 45% of their mean size", "signs": "agree"}, "of_which_zero_point_kJ_mol": -12.3, "entropy_at_298_K_J_mol_K": -151.9, "parting": ["Ni–C 2.17 Å, order 0.54; summed over that group's 3 donor atoms, 0.73", "H–O 1.21 Å, order 0.42"], "forming": ["Ni–O 1.92 Å, order 0.51", "H–C 1.42 Å, order 0.52"], "charge_on_the_first_reactants_atoms_e": 0.03, "spin_on_them": 1.88, "structure_Å": "Ni 0.00 0.00 0.00; C -1.20 1.80 0.19; H -2.18 1.37 -0.07; H -0.75 2.45 -0.56; C -0.95 2.08 1.54; H -0.08 2.71 1.75; C -1.56 1.47 2.66; H -2.59 1.10 2.53; H -1.34 1.87 3.65; C 0.83 -1.77 -1.05; H 0.88 -2.76 -0.59; C -0.26 -1.25 -1.80; H -1.19 -1.77 -2.03; C 0.08 0.07 -2.21; H -0.55 0.74 -2.79; C 1.37 0.38 -1.68; H 1.90 1.32 -1.80; C 1.83 -0.76 -0.96; H 2.78 -0.84 -0.43; C -1.51 -2.64 1.83; H -1.53 -3.67 2.23; H -1.52 -2.70 0.73; H -2.43 -2.12 2.15; C -0.27 -1.89 2.32; H -0.27 -1.85 3.43; H 0.64 -2.43 2.01; O -0.22 -0.58 1.82; H -0.83 0.28 2.40"}]}], "rates": {"whole_spin": "triplet", "°C": [100, 200, 300, 400], "log10_rate_constant_cm3_per_molecule_and_s": {"ωB97M-V": [-21.8, -20.3, -19.2, -18.4], "PW6B95-D3(BJ)": [-22.0, -20.4, -19.4, -18.5], "PBE0-D3(BJ)": [-20.1, -18.9, -18.1, -17.5], "r²SCAN-D4": [-23.7, -21.8, -20.4, -19.5], "range": [3.6, 2.9, 2.3, 2.0]}, "ωB97M-V_log10_chance_per_collision": [-12.4, -10.9, -9.9, -9.1], "ωB97M-V_limited_at_300_°C_by": "a saddle", "ωB97M-V_tunnelling_factor_at_the_highest_saddle": [3.8, 2.2, 1.7, 1.5]}, "doubts": ["Some of these results are doubtful; see the notes after them."], "notes_on_the_results": {"doubts": ["The singlet saddle mixes spins (⟨S²⟩ is 0.18 in ωB97M-V, for 0), so one determinant describes it poorly, and nothing was projected out.", "The rate is the triplet path's, which the reactants in their lowest spins can reach only by a change of spin. That crossing wasn't calculated, and can make it far slower.", "The singlet path, which the reactants enter with no crossing, gives a log10 rate constant of -21.3 at 300 °C in ωB97M-V, which is what would remain if they never crossed on the way in."]}, "run_times": ["search over shapes, conformers and spins, with the learned potential OrbMol-v2, 4 runs (9 to 19 atoms): 20 to 191 s each on 4 vCPUs (AMD EPYC, Intel Xeon).", "ωB97X-D3(BJ) relaxations and vibrations, and single points in four functionals, in PySCF, 2 runs (19 atoms): 1,217 to 3,654 s each on 8 vCPUs (AMD EPYC, Intel Xeon).", "ωB97X-D3(BJ) relaxations and vibrations, and single points in four functionals, in PySCF, 2 runs (9 atoms): 112 to 117 s each on 4 vCPUs (AMD EPYC, Intel Xeon).", "search for a reaction's path, with the learned potential OrbMol-v2, 4 runs (28 atoms): 1,004 to 1,469 s each on 16 vCPUs (AMD EPYC, Intel Xeon).", "ωB97X-D3(BJ) saddle search and vibrations, and single points in four functionals, in PySCF, 2 runs (28 atoms): 7,308 to 8,219 s each on 8 vCPUs (AMD EPYC).", "ωB97X-D3(BJ) relaxation of a complex, its vibrations, and single points in four functionals, in PySCF (28 atoms): 5,746 s on 8 vCPUs (AMD EPYC)."]}